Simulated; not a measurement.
{"material": "P6/mmm TaB₂(10-12) on F-43m CdTe(110)", "family": "metals on semiconductors and insulators", "design": {"substrate": "CdTe", "film": "TaB2", "fit": 1}, "method": "One abrupt interface between two stoichiometric slabs in vacuum, at 0 K, with the film strained to the substrate. Indices are on the axes of each space group's standard setting. Each crystal was relaxed beforehand in r²SCAN+rVV10 in VASP. The learned potential PET-MAD ranked its faces and endings, and with D3 chose the arrangement, and but for magnetic metals and some other magnets set the film's thinning and inner displacements and each slab's far face, which DFT holds as they are. r²SCAN+rVV10 in our DFT code (PAW, 480 eV, dipole correction) relaxed up to 6 Å on each side of the interface, and the same atoms of each slab alone, for up to three pairs of endings. The values are those of the pair with the highest work of separation less the cost of its two cuts, which is the potential's less what the bare slabs gain in DFT. Band edges are those of the unstrained bulk crystals in HSE06, plus any spin–orbit shift from r²SCAN in VASP, lined up by the atoms' potentials in each slab's middle, and followed to the interface along any field there.", "check_against_measurements": {"summary": "The barriers were compared with published measurements on 249 pairs, whatever face was measured and with a pair's two barriers related by its measured gap, and were 0.45 eV off for electrons and 0.53 for holes (root mean square), with the largest misses on wide gaps. Their differences between two substrates under one metal beat predicting none, though for electrons only narrowly without the gaps of over 5 eV, but those between two metals on one substrate didn't: they were 0.44 eV off against 0.38, though 70% of those measured at 0.2 eV or more had the right sign. The works were compared with those of 62 pairs, mostly from liquid drops on ceramics or glass and then raised by 28% (the median by which the solid metals' calculated surface energies exceed their liquids' measured surface tensions), and were 0.76 J/m² too high on average, most of all on nitrides, SiC and diamond, and their differences were worse than predicting none (1.04 against 0.54 J/m²). The dipole is unchecked. Where two metals' barriers were calculated to differ by 0.65 eV or more, the measured difference was typically a third of that, so a ranking of metals is the calculation's, and may not hold in real contacts. The 25 electron barriers that were calculated at 0.6 eV or less, with 1.5 eV or more for holes, were 0.5 eV too low on average. About a fifth of the library was added after this comparison: most of its magnets, ordered alloys and semimetals, every crystal of over 24 atoms, and those with Pr, Nd or a noble gas. Eleven electron barriers with those metals, seven of them Cr's, were then 0.77 eV off, or 0.43 without Cr on BN, which was 2.2 eV too low. Three more were stopped unfinished.", "properties": {"electron barrier": {"bar": "missed, with an error in a change of substrate of 0.63 eV, against a bar of 0.40 and 1.31 for predicting no change", "least_change_taken_as_resolved": "0.65 eV"}, "hole barrier": {"bar": "missed, with an error in a change of substrate of 0.80 eV, against a bar of 0.40 and 1.71 for predicting no change", "least_change_taken_as_resolved": "0.8 eV"}}, "failed": {"a barrier's change between two metals on one substrate": "an error of 0.44 eV, against a bar of 0.40 and 0.38 for predicting no change", "work of separation": "an error in a change of 1.04 J/m², against a bar of 0.45 and 0.54 for predicting no change"}}, "known_limit": "Against measurements of liquid metals on crystals with a gap, this method's works of separation did worse than predicting no change. They are those of ideal, clean faces, and can be many times the measured ones, above all on diamond, SiC and nitrides. Our DFT code often warns that a k-mesh, which is shifted off Γ, lacks the crystal's symmetry. For 107 bulk crystals with that warning, the HSE06 gaps were within 0.1 eV of VASP's. Its effect on the slabs is untested.", "warnings": ["Nothing tests whether the two crystals would react, or whether this interface could be grown. Other faces, endings or oxygen contents can give very different values."], "caution": "Some of these results are doubtful; see the notes after them.", "substrate": {"formula": "CdTe", "space_group": "F-43m", "lattice_lengths_A": [6.527, 6.527, 6.527], "face": "(110)", "cells_in_the_ending": 1, "outer_planes_before_relaxing": "CdTe, CdTe at 2.3 Å", "hse06_gap_eV": 1.29, "r2scan_rvv10_gap_without_spin_orbit_coupling_eV": 1.17, "spin_orbit_coupling_included": true, "bare_ionisation_energy_eV": 5.45, "bare_electron_affinity_eV": 4.16}, "film": {"formula": "TaB2", "space_group": "P6/mmm", "lattice_lengths_A": [3.082, 3.082, 3.31], "face": "(10-12)", "cells_in_the_ending": 1, "outer_planes_before_relaxing": "Ta, B at 0.5 Å, B at 0.9 Å, Ta at 1.4 Å", "note": "The lattice lengths are the unstrained crystal's, and the bare levels the strained film's.", "bare_work_function_eV": 4.2}, "fit": "3 cells of TaB₂(10-12) on 2 of CdTe(110), with [10-1-1] along [001], in 60.2 Å² and 112 atoms; the film is strained by +3.9% and −0.2% in the plane and −0.4% along its normal", "values": {"electron_barrier_eV": 0.07, "hole_barrier_eV": 1.22, "work_of_separation_J_per_m2": 1.8, "shortest_distance_across_A": 2.33, "interface_dipole_eV": -0.02}, "standard_errors": {"electron_barrier_eV": 0.2, "hole_barrier_eV": 0.2, "interface_dipole_eV": 0.2}, "definitions": {"electron_barrier_eV": "The substrate's conduction edge less the Fermi level.", "hole_barrier_eV": "The Fermi level less the substrate's valence edge.", "work_of_separation_J_per_m2": "The energy to part the interface into two relaxed slabs, with the film still strained.", "shortest_distance_across_A": "The shortest distance between an atom of the substrate and one of the film.", "interface_dipole_eV": "How far joining raises the film's levels against the substrate's, from where a common vacuum level puts them.", "standard_errors": "Rough allowances for tied endings, a field in a slab, charge in r²SCAN's bands or a semimetal's gap on the k-mesh. They aren't statistical, and leave out the method's own error."}, "search": ["the learned potential PET-MAD, with D3's dispersion, relaxed 32 placings of 2 pairs of endings, and has a work of separation of 1.96 J/m² for this one", "CdTe ends, before relaxing and in one cell of its face, in CdTe, CdTe at 2.3 Å", "TaB₂ ends, before relaxing and in one cell of its face, in Ta, B at 0.5 Å, B at 0.9 Å, Ta at 1.4 Å"], "other_endings": ["in the same DFT with TaB₂ ending in B, B at 0.5 Å, Ta at 0.9 Å, B at 1.4 Å, which ranks 0.75 J/m² behind: electron barrier 0.16 eV, hole barrier 1.13 eV, dipole +0.63 eV and work of separation 1.08 J/m² (its joined cell's furthest atom, of Cd, moved 0.67 Å; less sure, for charge in r²SCAN's own bands)"], "bonding": "shortest distance across 2.33 Å (B–Cd, the film's atom first); contacts within 1.17 times their covalent radii and 0.7 Å of both atoms' shortest: B–Cd 1.7 per nm² at 2.33 Å, Ta–Te 6.6 per nm² at 2.74–2.95 Å, Ta–Cd 5.0 per nm² at 2.98–3.00 Å", "structure": {"cell_A": [[0.0, 6.527, 0.0], [-9.23, 0.0, 0.0], [0.0, 0.0, 48.0]], "symbols": "Cd Te Cd Te Cd Te Cd Te Cd Te Cd Te Cd Te Cd Te Cd Te Cd Te Cd Te Cd Te Cd Te Cd Te Cd Te Cd Te Cd Te Cd Te Cd Te Cd Te B B Ta B B Ta B B Ta B B Ta B B Ta B B Ta B B Ta B B Ta B B Ta B B Ta B B Ta B B Ta B B Ta B B Ta B B Ta B B Ta B B Ta B B Ta B B Ta B B Ta B B Ta B B Ta B B Ta B B Ta", "substrate_atoms": 40, "positions_from_the_learned_potential_A": [[-2.31, 3.73, 8.23], [-4.62, 5.04, 7.42], [-4.62, 6.46, 9.84], [-2.31, 1.58, 9.97], [-2.31, 3.26, 12.23], [-4.62, 4.9, 12.23], [-4.62, 6.53, 14.54], [-2.31, 1.63, 14.54], [-2.31, 3.26, 16.85], [-4.62, 4.9, 16.85], [-4.62, 0.0, 19.15], [-2.31, 1.63, 19.15], [-2.31, 3.26, 21.46], [-4.62, 4.9, 21.46], [-4.62, 0.0, 23.77], [-2.31, 1.63, 23.77], [-2.31, 3.39, 25.95], [-4.61, 4.96, 26.21], [-4.62, 6.4, 28.6], [-1.86, 1.41, 27.96], [-6.93, 3.73, 8.23], [-0.0, 5.04, 7.42], [-0.0, 6.46, 9.84], [-6.93, 1.58, 9.97], [-6.92, 3.26, 12.23], [0.0, 4.9, 12.23], [-9.23, 6.53, 14.54], [-6.92, 1.63, 14.54], [-6.92, 3.26, 16.85], [-9.23, 4.9, 16.85], [0.0, 0.0, 19.15], [-6.92, 1.63, 19.15], [-6.92, 3.26, 21.46], [0.0, 4.9, 21.46], [0.0, 0.0, 23.77], [-6.92, 1.63, 23.77], [-6.9, 3.39, 25.94], [-9.22, 4.91, 26.1], [-9.21, 5.64, 28.82], [-7.37, 1.43, 27.96], [-6.15, 6.18, 40.58], [-4.61, 0.45, 40.32], [-4.61, 4.66, 39.78], [-4.61, 2.09, 39.54], [-3.08, 2.87, 39.13], [-6.15, 0.46, 38.42], [-6.15, 4.46, 38.0], [-4.62, 5.28, 37.54], [-4.61, 2.82, 37.11], [-4.62, 0.37, 36.61], [-3.08, 1.17, 36.16], [-6.15, 5.22, 35.71], [-6.15, 2.74, 35.24], [-4.62, 3.52, 34.79], [-4.62, 1.03, 34.31], [-4.62, 5.1, 33.82], [-3.08, 5.89, 33.38], [-6.16, 3.43, 32.94], [-6.16, 0.97, 32.46], [-4.62, 1.73, 32.1], [-4.62, 5.84, 31.55], [-4.62, 3.63, 30.56], [-3.06, 4.21, 30.67], [-3.15, 1.86, 30.32], [-9.23, 6.18, 40.58], [-7.69, 0.45, 40.32], [-7.69, 4.66, 39.78], [-7.69, 2.09, 39.54], [-6.15, 2.87, 39.13], [-0.0, 0.46, 38.42], [-0.0, 4.46, 38.0], [-7.69, 5.28, 37.54], [-7.69, 2.82, 37.11], [-7.69, 0.37, 36.61], [-6.15, 1.17, 36.16], [-0.0, 5.22, 35.71], [-0.0, 2.74, 35.24], [-7.69, 3.52, 34.78], [-7.7, 1.04, 34.29], [-7.7, 5.1, 33.83], [-6.16, 5.89, 33.39], [-0.0, 3.42, 32.91], [-0.0, 0.99, 32.4], [-7.69, 1.77, 31.98], [-7.7, 5.83, 31.58], [-7.69, 3.46, 30.93], [-6.18, 4.21, 30.67], [-6.08, 1.86, 30.32], [-3.08, 6.18, 40.58], [-1.54, 0.45, 40.32], [-1.54, 4.66, 39.78], [-1.54, 2.09, 39.54], [-9.23, 2.87, 39.13], [-3.08, 0.46, 38.42], [-3.08, 4.46, 38.0], [-1.54, 5.28, 37.54], [-1.54, 2.82, 37.11], [-1.54, 0.37, 36.61], [-0.0, 1.17, 36.16], [-3.08, 5.22, 35.71], [-3.08, 2.74, 35.24], [-1.54, 3.52, 34.78], [-1.53, 1.04, 34.29], [-1.54, 5.1, 33.83], [-0.0, 5.9, 33.37], [-3.07, 3.43, 32.94], [-3.07, 0.97, 32.46], [-1.54, 1.77, 31.98], [-1.53, 5.82, 31.58], [-1.55, 3.46, 30.93], [-9.23, 4.14, 30.64], [-0.0, 1.83, 30.19]], "relaxed_positions_A": [[-2.31, 3.73, 8.23], [-4.62, 5.04, 7.42], [-4.62, 6.46, 9.84], [-2.31, 1.58, 9.97], [-2.31, 3.26, 12.23], [-4.62, 4.9, 12.23], [-4.62, 6.53, 14.54], [-2.31, 1.63, 14.54], [-2.31, 3.26, 16.85], [-4.62, 4.9, 16.85], [-4.62, 0.0, 19.15], [-2.31, 1.63, 19.15], [-2.31, 3.26, 21.46], [-4.62, 4.9, 21.46], [-4.62, 0.0, 23.77], [-2.31, 1.63, 23.77], [-2.33, 3.38, 25.99], [-4.61, 4.98, 26.2], [-4.62, 6.42, 28.64], [-1.87, 1.39, 27.95], [-6.93, 3.73, 8.23], [-0.0, 5.04, 7.42], [-0.0, 6.46, 9.84], [-6.93, 1.58, 9.97], [-6.92, 3.26, 12.23], [0.0, 4.9, 12.23], [-9.23, 6.53, 14.54], [-6.92, 1.63, 14.54], [-6.92, 3.26, 16.85], [-9.23, 4.9, 16.85], [0.0, 0.0, 19.15], [-6.92, 1.63, 19.15], [-6.92, 3.26, 21.46], [0.0, 4.9, 21.46], [0.0, 0.0, 23.77], [-6.92, 1.63, 23.77], [-6.9, 3.38, 25.99], [-9.23, 4.9, 26.09], [-9.22, 5.6, 28.83], [-7.36, 1.39, 27.94], [-6.15, 6.16, 40.58], [-4.61, 0.43, 40.32], [-4.62, 4.64, 39.78], [-4.62, 2.07, 39.54], [-3.08, 2.85, 39.13], [-6.15, 0.44, 38.42], [-6.15, 4.44, 38.0], [-4.62, 5.26, 37.54], [-4.61, 2.8, 37.11], [-4.62, 0.36, 36.61], [-3.08, 1.15, 36.16], [-6.15, 5.2, 35.71], [-6.15, 2.73, 35.26], [-4.62, 3.5, 34.79], [-4.62, 1.02, 34.34], [-4.62, 5.07, 33.82], [-3.08, 5.87, 33.39], [-6.16, 3.41, 32.97], [-6.15, 0.94, 32.45], [-4.62, 1.69, 32.09], [-4.62, 5.77, 31.56], [-4.62, 3.67, 30.36], [-3.07, 4.18, 30.66], [-3.15, 1.88, 30.32], [-9.23, 6.16, 40.58], [-7.69, 0.43, 40.32], [-7.69, 4.64, 39.78], [-7.69, 2.07, 39.54], [-6.15, 2.85, 39.13], [-0.0, 0.44, 38.42], [-0.0, 4.44, 38.0], [-7.69, 5.26, 37.54], [-7.69, 2.8, 37.11], [-7.69, 0.36, 36.61], [-6.15, 1.15, 36.16], [-0.0, 5.2, 35.71], [-0.0, 2.73, 35.24], [-7.69, 3.5, 34.77], [-7.7, 1.03, 34.3], [-7.7, 5.11, 33.82], [-6.16, 5.87, 33.39], [-0.0, 3.39, 32.91], [-0.0, 0.97, 32.4], [-7.68, 1.75, 31.98], [-7.7, 5.79, 31.59], [-7.68, 3.46, 30.92], [-6.16, 4.18, 30.66], [-6.08, 1.88, 30.32], [-3.08, 6.16, 40.58], [-1.54, 0.43, 40.32], [-1.54, 4.64, 39.78], [-1.54, 2.07, 39.54], [-9.23, 2.85, 39.13], [-3.08, 0.44, 38.42], [-3.08, 4.44, 38.0], [-1.54, 5.26, 37.54], [-1.54, 2.8, 37.11], [-1.54, 0.36, 36.61], [-0.0, 1.15, 36.16], [-3.08, 5.2, 35.71], [-3.08, 2.73, 35.26], [-1.54, 3.5, 34.77], [-1.53, 1.03, 34.3], [-1.53, 5.11, 33.82], [-0.0, 5.89, 33.37], [-3.07, 3.41, 32.97], [-3.08, 0.94, 32.45], [-1.55, 1.75, 31.98], [-1.53, 5.79, 31.6], [-1.55, 3.46, 30.91], [-9.23, 4.11, 30.62], [-0.0, 1.83, 30.18]], "largest_force_eV_per_A": 0.064}, "notes_on_the_results": {"warnings": ["The Fermi level has reached r²SCAN's own conduction band, whose carriers hold it back, so the barriers are less sure. The edges are read just behind the relaxed atoms."]}, "run_times": ["structure search with the learned potential PET-MAD and D3 (112 atoms): 244 s on 16 vCPUs (AMD EPYC).", "r²SCAN+rVV10 potentials and edges of a bulk crystal in our DFT code (2 atoms): 4 s on 16 vCPUs (AMD EPYC).", "HSE06 band edges of a bulk crystal in our DFT code (2 atoms): 9 s on 16 vCPUs (AMD EPYC).", "r²SCAN+rVV10 relaxation of a slab in our DFT code, 5 runs (40 to 112 atoms): 29 to 458 s each on 16 vCPUs (AMD EPYC, Intel Xeon).", "r²SCAN+rVV10 single point of a slab in our DFT code, 5 runs (40 to 112 atoms): 41 to 284 s each on 16 vCPUs (AMD EPYC, Intel Xeon)."]}